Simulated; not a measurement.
{"formula": "La5Au2C2", "space_group": "Pbam", "property": "orbital make-up of the electronic states", "method": {"name": "r²SCAN, with Löwdin's projections of the states", "program": "our DFT code", "known_error": "In our tests on 61 crystals, our DFT code and VASP agreed within 0.05 eV on a centre and 1 point on a share nine times in ten, but another choice of orbitals often changes a share by 10 to 60% of itself, and typically moves a centre by 0.1 eV, or by 0.3 for an early metal's d and 0.7 for a metal's p."}, "notes": ["Our DFT code projects the states on free atoms' orbitals, made orthogonal by Löwdin's method, and our own script averages over energy, so counts and shares are approximate.", "A shell's centre is the mean energy of the middle 80% of its filled states, over all its element's atoms, and its marks are the means around their 10% and 90% points. Its count includes its share of the bonds, so a formally empty shell has one too.", "Energies are from the Fermi level, and states are counted down to −12 eV, or −17 for La 5d and C 2p. A shell may have gaps between its marks, so its centre is a mean and needn't be a level. Weight in a distant band can pull a mark far out, and the centre too.", "Densities of states are of both spins, and are converged to about 5%, except beside narrow peaks and in dips. Those at the Fermi level are averaged over about 0.1 eV, so beside a steep edge they take in its tail.", "The rest of the states lies in shells that aren't named, such as most elements' outer s, or in no orbital, as between the atoms. Most metals' empty p shells aren't projected on, so their neighbours' counts and shares take in part of that weight.", "The d shell of La is wide enough to take in part of the neighbours' states, so its weight in the filled states and at the Fermi level can be too high.", "The f shell of La is empty in the free atom, so its count is mixed in from other states, and its weight in the filled states and at the Fermi level depends much on the projection.", "These states are calculated without spin–orbit coupling, which would split Au 5d.", "The remaining notes are on the crystal's structure and ground state.", "r²SCAN can give a metal moments that are too large, or that the real one lacks, and can choose the wrong order."], "caution": "The crystal's structure or ground state is in some doubt; see the notes after the results.", "structure": {"cell": {"a": 8.831, "b": 13.303, "c": 4.035}, "sites": [["La", "2a", 0, 0, 0], ["La", "4g", 0.168, 0.2957, 0], ["La", "4h", 0.1561, 0.5634, 0.5], ["Au", "4h", 0.0444, 0.8266, 0.5], ["C", "4g", 0.0397, 0.4548, 0]], "relaxed_in": "r²SCAN", "starting_structure": "a guess, made by putting other elements into another crystal's structure, and relaxing or resizing it with learned potentials"}, "values": {"filled_shells": {"La 5d": {"electrons_per_atom": 2.1, "centre_eV": -1.81, "lower_mark_eV": -5.3, "upper_mark_eV": -0.2}, "La 4f": {"electrons_per_atom": 0.2, "centre_eV": -1.77, "lower_mark_eV": -5.1, "upper_mark_eV": -0.1}, "Au 5d": {"electrons_per_atom": 9.5, "centre_eV": -4.78, "lower_mark_eV": -5.0, "upper_mark_eV": -4.5}, "C 2p": {"electrons_per_atom": 3.0, "centre_eV": -3.59, "lower_mark_eV": -8.8, "upper_mark_eV": -0.8}}, "states_at_the_fermi_level_per_eV_per_atom": 0.72, "mean_states_per_eV_per_atom_in_ranges_from_the_fermi_level": {"−1.5 to 0 eV": 0.8, "−0.3 to 0 eV": 0.93, "0 to 0.3 eV": 0.63, "0 to 1.5 eV": 0.87}, "shares_at_the_fermi_level_percent": {"La 5d": 61, "C 2p": 9, "La 4f": 8, "Au 5d": 2, "the rest": 19}, "states_at_the_fermi_level_per_eV_per_atom_of_its_element": {"La 5d": 0.8, "La 4f": 0.1, "Au 5d": 0.062, "C 2p": 0.3}}, "ground_state": {"method": "r²SCAN", "program": "our DFT code", "energy_above_hull_meV_per_atom": 0, "magnetic_order": "ferromagnetic", "kind_of_order_is_decided_in_this_method": false}, "notes_on_the_results": {"notes": ["Within 1.5 eV of the Fermi level the density of states, per eV and atom and averaged over about 0.1 eV, is highest (1.42) at +1.40 eV. Within 1.5 eV of the Fermi level it is lowest (0.24) at the lower end of that range.", "The remaining notes are on the crystal's structure and ground state.", "The magnetic order is undecided, since the lowest states are too close to rank with confidence."]}, "run_times": {"this_property": ["Our DFT code, r²SCAN single point with density of states (18 atoms, 108 k-points, 640-point k-mesh for the density of states, spin-polarised): 2.4 min on 16 vCPUs (AMD EPYC)."]}}